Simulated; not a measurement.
{"property": "nucleation of a metal on a surface: a small cluster, flat against heaped", "metal": "W", "atoms": 3, "substrate": "TiN(111), with a full layer of NH in the places of the next N", "series": ["W clusters on TiN(111), with a full layer of NH in the places of the next N, by the number of atoms", "Clusters of 3 atoms on TiN(111), with a full layer of NH in the places of the next N, by the metal", "Clusters of 3 W atoms, by the substrate"], "slab": "The slab was cut from the bulk crystal, with 7 atomic layers, of which 4 are Ti. The lowest 3 are held at the bulk's places. A held layer of O covers its back. Its cell has 120 atoms. The full, ordered layer is an idealised ending.", "method": "Plane-wave PAW DFT, with a dipole correction, a 3×3 k-mesh and 0.15 eV of Gaussian smearing, from which the energies are extrapolated to none. r²SCAN+rVV10 (cutoff 570 eV) chose the structures. RPBE (510 eV) and PBEsol (510 eV) relaxed those again wherever they give a value, with no wider search. All are on r²SCAN+rVV10's lattice. In the DFT code each final energy had a search for lower electronic states with collinear spins, which doesn't try every magnetic order. There is no spin–orbit, zero-point or thermal term, and no vibrations were calculated. The free atom is in each method's lowest state, which needn't be the real atom's.", "search": "The learned potentials PET-MAD-S v1.6.0 and PET-OMat-S v1.0.0 (with D3) and a third one relaxed 450 random, grown and altered starts, some of them as deep as the lone adatom, and any that split or came within 4.3 Å of its periodic image was dropped. r²SCAN+rVV10 at 450 eV on a 2×2 k-mesh shifted off Γ began to relax 24 of their low structures, and went on with 11, of which 6 had the full settings. A potential also chose some of the relaxations' steps, but every structure here ends on DFT's own forces (at most 0.06 eV/Å, or 0.08 in the other relaxed methods).", "definitions": "A cluster is heaped if an atom sits on top of others, or stands over 1.2 Å above one and clearly further from the slab, so an upright one counts. Any other is called flat, and can be tilted, puckered or even three-dimensional. Either may be a saddle. One under which a bond of the slab has parted counts apart, as reacted. Reactions, alloying and defects weren't searched for. But for their difference, the energies are of the lower of flat and heaped, and a positive binding is a gain.", "known_errors": "This method missed our own marks against measurements. In r²SCAN+rVV10, dimers' binding on metals had a median error of 47% (0.09 eV; always guessing the measured median gives 34%), too strong in 6 of 14, with the right sign in 10 of 11 changes over 0.1 eV. Lone atoms' binding, nearly all on metals, had a median error of 26% (0.53 eV; always guessing the measured median gives 15%), too strong in 21 of 26, with the right sign in 48 of 62 changes over 0.1 eV. Whether the flat cluster of six is the lower gave the observed wetting in 50 of 59 pairs, and wrongly said 'wets' in 9 and 'does not wet' in 0, while guessing that metals alone are wetted gets 50. No nitride, silica or passivated face was among these. A search of twice the effort from another seed, on 25 random pairs of this sort, ended over 0.1 eV lower for 8 of 129 structures and as much higher for 1 (by at most 1.2 eV, or 11% of that one's binding against free atoms). It found 6 forms that the first hadn't, and missed 3. With a denser mesh (and a metal one layer thicker) or a wider sheet, the binding per atom of 12 clusters of four against free atoms moved by at most 0.09 eV (2%). Heaped less flat moved by at most 0.11 eV (10% of its mean size), but for one case whose new search missed the lowest heap, by 2.0 eV.", "doubts": ["Some of these results are doubtful; see the notes after them."], "energies_eV": {"heaped less flat, for the whole cluster (positive if flat is lower)": {"r²SCAN+rVV10": -0.21, "RPBE": -0.57, "PBEsol": 0.1}, "binding per atom, against lone adatoms": {"r²SCAN+rVV10": 0.71, "RPBE": 0.71, "PBEsol": 0.5}, "binding of the last atom, against a lone adatom": {"r²SCAN+rVV10": 1.31, "RPBE": 1.34, "PBEsol": 0.82}, "energy per atom over the bulk metal": {"r²SCAN+rVV10": 3.53, "RPBE": 3.21, "PBEsol": 3.16}, "binding per atom, against free atoms": {"r²SCAN+rVV10": 4.82, "RPBE": 4.45, "PBEsol": 5.98}}, "agreement_on_the_sign": {"heaped less flat, for the whole cluster (positive if flat is lower)": "the methods disagree", "binding per atom, against lone adatoms": "all 3 methods agree"}, "reacted_over_the_lowest_intact_in_r²SCAN+rVV10_eV": -4.0, "structures_in_r²SCAN+rVV10": {"surface_cell_ang": [[10.35, 0.0], [-5.17, 8.96]], "flat": {"shape": "planar", "raised_atoms": 0, "distances_between_neighbours_ang": [2.63, 2.64, 2.64], "each_atom's_nearest_in_the_slab_ang": ["N 2.02, N 2.02, N 2.15", "N 2.02, N 2.02, N 2.15", "N 2.02, N 2.02, N 2.15"], "heights_over_the_clean_slab's_highest_atom_but_H_ang": [1.13, 1.13, 1.13], "largest_move_of_a_slab_atom_but_H_ang": 0.62, "bader_charge_e": 2.31, "atoms'_Hirshfeld_moments_muB": [0.5, 0.4, 0.4], "moment_of_the_cell_muB": 1.7, "work_function_eV": 3.36, "binding_within_the_cluster_lifted_off_and_frozen_eV": 5.86, "binding_of_that_frozen_cluster_to_the_slab_eV": 8.39, "distance_to_its_periodic_image_ang": 8.2, "atoms_from_its_middle_ang": ["W -1.52 0.00 0.00", "W 0.76 -1.31 0.00", "W 0.76 1.31 0.00"], "nearest_slab_atoms_ang": ["N -1.07 -1.85 -0.67", "N -1.07 1.85 -0.67", "N 2.14 0.00 -0.69", "N -3.44 0.00 -0.97", "N 1.72 2.98 -0.97", "N 1.72 -2.98 -0.97", "H 2.89 0.00 0.04", "H -1.44 2.51 0.06", "H -1.44 -2.51 0.06", "H 2.04 -3.51 -0.16", "H 2.04 3.51 -0.16", "H -4.07 0.00 -0.17", "Ti 0.01 0.00 -2.37", "Ti -2.58 1.52 -2.18", "Ti -2.58 -1.52 -2.18", "Ti -0.02 3.00 -2.18", "Ti -0.02 -3.00 -2.18", "Ti 2.62 -1.48 -2.19", "Ti 2.62 1.48 -2.19"]}, "heaped": {"shape": "planar", "raised_atoms": 1, "distances_between_neighbours_ang": [2.37, 2.37, 2.62], "each_atom's_nearest_in_the_slab_ang": ["N 1.99, N 2.07, N 2.11", "N 3.17, H 3.28, H 3.39, H 3.39, N 3.56, N 3.56", "N 1.99, N 2.07, N 2.11"], "heights_over_the_clean_slab's_highest_atom_but_H_ang": [1.13, 3.07, 1.13], "largest_move_of_a_slab_atom_but_H_ang": 0.76, "bader_charge_e": 1.7, "atoms'_Hirshfeld_moments_muB": [-0.2, 0.9, -0.2], "moment_of_the_cell_muB": 0.4, "work_function_eV": 3.23, "binding_within_the_cluster_lifted_off_and_frozen_eV": 7.31, "binding_of_that_frozen_cluster_to_the_slab_eV": 7.16, "distance_to_its_periodic_image_ang": 8.2, "atoms_from_its_middle_ang": ["W 0.13 1.31 -0.65", "W -0.26 0.00 1.29", "W 0.13 -1.31 -0.65"], "nearest_slab_atoms_ang": ["N -1.58 1.55 -1.63", "N -1.58 -1.55 -1.63", "N 1.61 0.00 -1.26", "N 1.05 -2.97 -1.57", "N 1.05 2.97 -1.57", "H -2.30 1.58 -0.90", "H -2.30 -1.58 -0.90", "H 1.31 -3.62 -0.83", "H 1.31 3.62 -0.83", "H 2.41 0.00 -0.61", "Ti -0.73 0.00 -2.90", "Ti 1.95 -1.46 -2.82", "Ti 1.95 1.46 -2.82", "Ti -0.70 3.04 -2.87", "Ti -0.70 -3.04 -2.87"]}, "reacted": {"shape": "planar", "distances_between_neighbours_ang": [2.51, 3.0, 3.01], "each_atom's_nearest_in_the_slab_ang": ["H 1.89, H 1.92, N 2.00, N 2.02, N 2.14", "H 1.88, N 1.94, H 1.99, N 2.01, N 2.16", "N 1.91, N 1.93, H 1.94, N 2.01, H 2.03"], "heights_over_the_clean_slab's_highest_atom_but_H_ang": [1.16, 1.14, 1.04], "slab_bonds_parted": {"H–N": 3}, "largest_move_of_a_slab_atom_but_H_ang": 0.27, "bader_charge_e": 4.47, "atoms'_Hirshfeld_moments_muB": [0.0, 0.0, 0.0], "moment_of_the_cell_muB": 0.0, "work_function_eV": 3.42, "distance_to_its_periodic_image_ang": 7.7, "atoms_from_its_middle_ang": ["W -0.87 -1.28 0.05", "W -0.95 1.22 0.02", "W 1.82 0.06 -0.07"], "nearest_slab_atoms_ang": ["H -1.61 -0.04 1.26", "N 2.72 1.50 -0.95", "H 0.76 -1.25 1.07", "N 0.18 -0.01 -1.09", "N -2.60 1.52 -0.96", "H 0.76 1.26 1.03", "N 2.73 -1.54 -0.88", "N -2.63 -1.62 -0.89", "N 0.04 -2.94 -0.97", "N 0.01 2.86 -0.99", "H 0.43 3.33 -0.19", "H 0.44 -3.45 -0.17", "H -3.40 -1.65 -0.21", "H 3.09 -2.20 -0.19", "Ti -1.70 -0.04 -2.18", "Ti 3.57 -0.03 -2.17", "Ti 1.00 1.50 -2.27", "Ti 1.03 -1.55 -2.23", "Ti -1.69 2.98 -2.18", "Ti -1.68 -3.05 -2.13", "N 1.82 -0.03 -3.44"]}}, "lone_adatom": {"binding_against_the_free_atom_eV": {"r²SCAN+rVV10": 4.11, "RPBE": 3.74, "PBEsol": 5.48}, "in_r²SCAN+rVV10": {"each_atom's_nearest_in_the_slab_ang": ["N 1.94, N 1.94, N 1.94"], "heights_over_the_clean_slab's_highest_atom_but_H_ang": [0.89], "largest_move_of_a_slab_atom_but_H_ang": 0.25, "bader_charge_e": 1.07, "atoms'_Hirshfeld_moments_muB": [0.0], "moment_of_the_cell_muB": 0.0, "work_function_eV": 2.71}}, "free_atom's_unpaired_electrons": {"r²SCAN+rVV10": 6.0, "RPBE": 6.0, "PBEsol": 6.0}, "bulk_metal_cohesive_energy_eV": {"r²SCAN+rVV10": 8.35, "RPBE": 7.66, "PBEsol": 9.14}, "clean_slab_in_r²SCAN+rVV10": {"work_function_eV": 2.51}, "other_runs": "Those of the lone adatom, the clean slab and the other references are in this pair's record of two atoms, and each smaller cluster's in its own.", "notes_on_the_results": {"doubts": ["With 1, 2 and 3 W a reacted structure lies lower in r²SCAN+rVV10, so the intact ones that the energies use are only metastable."]}, "run_times": ["relaxations with a learned potential, and not DFT, 3 runs (123 atoms): 1 to 15 s each on one shared H100.", "search for a cluster's structures on the learned potential PET-MAD-S v1.6.0 (123 atoms): 1,519 s on 8 vCPUs (AMD EPYC).", "search for a cluster's structures on the learned potential PET-OMat-S v1.0.0 (123 atoms): 535 s on 8 vCPUs (Intel Xeon).", "r²SCAN+rVV10 points of a first look at a cluster (first steps chosen on PET-MAD-S v1.6.0, corrected to them), in the DFT code, 4 runs (123 atoms): 240 to 395 s each on 16 vCPUs (AMD EPYC, Intel Xeon).", "r²SCAN+rVV10 points of a first look at a cluster (first steps chosen on PET-OMat-S v1.0.0, corrected to them), in the DFT code, 10 runs (123 atoms): 189 to 635 s each on 16 vCPUs (AMD EPYC, Intel Xeon).", "r²SCAN+rVV10 points of a first look at a cluster, in the DFT code, 6 runs (123 atoms): 160 to 256 s each on 16 vCPUs (AMD EPYC, Intel Xeon).", "r²SCAN+rVV10 points that relax a cluster (first steps chosen on PET-OMat-S v1.0.0, corrected to them), in the DFT code, 3 runs (123 atoms): 292 to 1,816 s each on 16 vCPUs (AMD EPYC).", "r²SCAN+rVV10 points that relax a cluster (first steps chosen on PET-MAD-S v1.6.0, corrected to them), in the DFT code, 2 runs (123 atoms): 292 to 412 s each on 16 vCPUs (AMD EPYC).", "r²SCAN+rVV10 points that relax a cluster, with the search for lower states (first steps chosen on PET-OMat-S v1.0.0, corrected to them), in the DFT code (123 atoms): 1,662 s on 32 vCPUs (AMD EPYC).", "r²SCAN+rVV10 points that relax a cluster, with the search for lower states (first steps chosen on PET-MAD-S v1.6.0, corrected to them), in the DFT code, 3 runs (123 atoms): 901 to 1,033 s each on 32 vCPUs (Intel Xeon).", "search for a cluster's structures at the lone adatom's depth, on the learned potential PET-MAD-S v1.6.0, 2 runs (123 atoms): 94 to 121 s each on 16 vCPUs (Intel Xeon).", "search for a cluster's structures at the lone adatom's depth, on the learned potential PET-OMat-S v1.0.0, 2 runs (123 atoms): 74 to 176 s each on 16 vCPUs (Intel Xeon).", "r²SCAN+rVV10 points that relax a cluster (first steps chosen on PET-MAD-S v1.6.0, corrected to them), in the DFT code (123 atoms): 204 s on 8 vCPUs (Intel Xeon).", "r²SCAN+rVV10 points of a first look at a cluster (first steps chosen on PET-MAD-S v1.6.0, corrected to them), in the DFT code, 3 runs (123 atoms): 24 to 39 s each on one H100.", "r²SCAN+rVV10 points of a first look at a cluster (first steps chosen on PET-OMat-S v1.0.0, corrected to them), in the DFT code (123 atoms): 26 s on one H100.", "r²SCAN+rVV10 points that relax a cluster (first steps chosen on PET-MAD-S v1.6.0, corrected to them), in the DFT code, 2 runs (123 atoms): 21 to 44 s each on one H100.", "r²SCAN+rVV10 points that relax a cluster, with the search for lower states (first steps chosen on PET-MAD-S v1.6.0, corrected to them), in the DFT code, 2 runs (123 atoms): 67 to 73 s each on one H100.", "RPBE points that relax a cluster, with the search for lower states (first steps chosen on PET-MAD-S v1.6.0, corrected to them), in the DFT code (123 atoms): 62 s on one H100.", "PBEsol points that relax a cluster, with the search for lower states (first steps chosen on PET-MAD-S v1.6.0, corrected to them), in the DFT code (123 atoms): 51 s on one H100.", "r²SCAN+rVV10 single points of a cluster lifted off its slab, with the search for lower states, in the DFT code (3 atoms): 42 s on one H100.", "RPBE points that relax a cluster, with the search for lower states (first steps chosen on PET-MAD-S v1.6.0, corrected to them), in the DFT code (123 atoms): 328 s on 32 vCPUs (AMD EPYC).", "PBEsol points that relax a cluster, with the search for lower states (first steps chosen on PET-MAD-S v1.6.0, corrected to them), in the DFT code (123 atoms): 349 s on 32 vCPUs (Intel Xeon).", "r²SCAN+rVV10 single points of a cluster lifted off its slab, with the search for lower states, in the DFT code (3 atoms): 179 s on 8 vCPUs (AMD EPYC)."]}